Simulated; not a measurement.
{"material": "P-3m1 Cs₂PtC₂(10-10) on P6₃mc GaN(11-20)", "family": "junctions of semiconductors and insulators", "design": {"substrate": "GaN", "film": "Cs2PtC2", "fit": 1}, "method": "One abrupt interface between two stoichiometric slabs in vacuum, at 0 K, with the film strained to the substrate. Indices are on the axes of each space group's standard setting. Each crystal was relaxed beforehand in r²SCAN+rVV10 in VASP. The learned potential PET-MAD ranked its faces and endings, and with D3 chose the arrangement, and but for magnetic metals and some other magnets set the film's thinning and inner displacements and each slab's far face, which DFT holds as they are. r²SCAN+rVV10 in our DFT code (PAW, 480 eV, dipole correction) relaxed up to 6 Å on each side of the interface, and the same atoms of each slab alone, for up to three pairs of endings. The values are those of the pair with the highest work of separation less the cost of its two cuts, which is the potential's less what the bare slabs gain in DFT. Band edges are those of the unstrained bulk crystals in HSE06, plus any spin–orbit shift from r²SCAN in VASP, lined up by the atoms' potentials in each slab's middle, and followed to the interface along any field there.", "check_against_measurements": {"summary": "The valence offsets were compared with published measurements on 103 pairs, whatever face was measured, and the conduction offsets on 40, many of them derived from measured gaps. They were 0.91 and 0.93 eV off (root mean square). Half of the valence offsets were within 0.38 eV, but 19 missed by over 1 eV, and the worst by 3.9 eV. Sorted afterwards, those with a face that is said to be made neutral by a partly filled plane, or with a warning of a field, did no better than predicting no change, and those with a gap of over 6 eV were about 1.2 eV off. The work and the dipole are unchecked. About a fifth of the library was added after this comparison: most of its magnets, ordered alloys and semimetals, every crystal of over 24 atoms, and those with Pr, Nd or a noble gas.", "properties": {"valence offset": {"bar": "missed, with a mean error in a change of 0.92 eV, against a bar of 0.35 and 1.76 for predicting no change", "least_change_taken_as_resolved": "0.95 eV"}, "conduction offset": {"bar": "missed, with a mean error in a change of 0.70 eV, against a bar of 0.35 and 1.42 for predicting no change", "least_change_taken_as_resolved": "0.95 eV"}}}, "warnings": ["Nothing tests how far the two crystals would react in time, or whether this interface could be grown. Other faces, endings or oxygen contents can give very different values."], "caution": "Some of these results are doubtful; see the notes after them.", "substrate": {"formula": "GaN", "space_group": "P6_3mc", "lattice_lengths_A": [3.182, 3.182, 5.183], "face": "(11-20)", "cells_in_the_ending": 1, "outer_planes_before_relaxing": "Ga₂N₂, Ga₂N₂ at 1.6 Å", "on_the_relaxed_bare_face": "each element's outermost atom lies at a depth of 0.0 Å for N and 0.2 Å for Ga", "hse06_gap_eV": 3.2, "r2scan_rvv10_gap_without_spin_orbit_coupling_eV": 2.32, "spin_orbit_coupling_included": true, "bare_ionisation_energy_eV": 6.63, "bare_electron_affinity_eV": 3.43}, "film": {"formula": "Cs2PtC2", "space_group": "P-3m1", "lattice_lengths_A": [5.638, 5.638, 5.199], "face": "(10-10)", "cells_in_the_ending": 1, "outer_planes_before_relaxing": "Cs, PtC₂ at 1.6 Å", "on_the_relaxed_bare_face": "each element's outermost atom lies at a depth of 0.0 Å for Cs, 1.5 Å for C and 1.6 Å for Pt", "note": "The lattice lengths are the unstrained crystal's, and the bare levels the strained film's.", "hse06_gap_eV": 1.51, "r2scan_rvv10_gap_without_spin_orbit_coupling_eV": 1.31, "spin_orbit_coupling_included": true, "bare_ionisation_energy_eV": 1.76, "bare_electron_affinity_eV": 0.25}, "fit": "1 cell of Cs₂PtC₂(10-10) on 1 of GaN(11-20), with [0001] along [0001], in 28.6 Å² and 73 atoms; the film is strained by −0.3% and −2.2% in the plane and +1.9% along its normal", "values": {"valence_offset_eV": 3.42, "conduction_offset_eV": 1.73, "work_of_separation_J_per_m2": 0.32, "shortest_distance_across_A": 3.34, "interface_dipole_eV": -1.44, "alignment": "a broken gap (type III), with the lower conduction edge in GaN and the higher valence edge in Cs₂PtC₂"}, "standard_errors": {"valence_offset_eV": 0.2, "conduction_offset_eV": 0.2, "interface_dipole_eV": 0.2}, "definitions": {"valence_offset_eV": "The film's valence edge less the substrate's.", "conduction_offset_eV": "The film's conduction edge less the substrate's.", "work_of_separation_J_per_m2": "The energy to part the interface into two relaxed slabs, with the film still strained.", "shortest_distance_across_A": "The shortest distance between an atom of the substrate and one of the film.", "interface_dipole_eV": "How far joining raises the film's levels against the substrate's, from where a common vacuum level puts them.", "standard_errors": "Rough allowances for tied endings, a field in a slab, charge in r²SCAN's bands or a semimetal's gap on the k-mesh. They aren't statistical, and leave out the method's own error."}, "search": ["the learned potential PET-MAD, with D3's dispersion, relaxed 32 placings, and has a work of separation of 0.55 J/m² for this one", "GaN ends, before relaxing and in one cell of its face, in Ga₂N₂, Ga₂N₂ at 1.6 Å", "Cs₂PtC₂ ends, before relaxing and in one cell of its face, in Cs, PtC₂ at 1.6 Å"], "other_endings": [], "bonding": "shortest distance across 3.34 Å (Cs–N, the film's atom first); contacts within 1.17 times their covalent radii and 0.7 Å of both atoms' shortest: Cs–N 7.0 per nm² at 3.34–3.58 Å, Cs–Ga 7.0 per nm² at 3.69–3.82 Å", "structure": {"cell_A": [[5.183, 0.0, 0.0], [0.0, 5.512, 0.0], [0.0, 0.0, 57.6]], "symbols": "Ga Ga N N Ga Ga N N Ga Ga N N Ga Ga N N Ga Ga N N Ga Ga N N Ga Ga N N Ga Ga N N Ga Ga N N Ga Ga N N Ga Ga N N Ga Ga N N Cs Pt C C Cs Cs Pt C C Cs Cs Pt C C Cs Cs Pt C C Cs Cs Pt C C Cs", "substrate_atoms": 48, "positions_from_the_learned_potential_A": [[5.06, 0.73, 7.36], [2.46, 4.78, 7.36], [3.25, 0.93, 7.13], [0.66, 4.57, 7.13], [5.18, 3.65, 8.68], [2.59, 1.86, 8.68], [3.23, 3.68, 8.72], [0.64, 1.84, 8.72], [5.18, 0.91, 10.34], [2.59, 4.6, 10.34], [3.22, 0.93, 10.31], [0.63, 4.58, 10.31], [5.18, 3.67, 11.9], [2.59, 1.84, 11.9], [3.23, 3.67, 11.9], [0.64, 1.84, 11.9], [5.18, 0.92, 13.49], [2.59, 4.59, 13.49], [3.23, 0.92, 13.49], [0.64, 4.59, 13.49], [5.18, 3.67, 15.08], [2.59, 1.84, 15.08], [3.23, 3.67, 15.08], [0.64, 1.84, 15.08], [5.18, 0.92, 16.68], [2.59, 4.59, 16.68], [3.23, 0.92, 16.68], [0.64, 4.59, 16.68], [5.18, 3.67, 18.27], [2.59, 1.84, 18.27], [3.23, 3.67, 18.27], [0.64, 1.84, 18.27], [0.0, 0.92, 19.85], [2.59, 4.6, 19.84], [3.23, 0.92, 19.86], [0.64, 4.6, 19.86], [5.17, 3.67, 21.41], [2.58, 1.85, 21.4], [3.22, 3.69, 21.46], [0.63, 1.83, 21.46], [5.18, 0.9, 23.06], [2.58, 4.63, 23.05], [3.23, 0.93, 23.05], [0.64, 4.59, 23.06], [5.02, 3.45, 24.36], [2.45, 2.06, 24.36], [3.23, 3.72, 24.65], [0.65, 1.8, 24.66], [0.05, 5.07, 50.47], [3.33, 2.31, 48.86], [0.11, 2.31, 48.81], [1.37, 2.31, 48.84], [2.12, 5.06, 47.13], [4.94, 2.3, 45.57], [3.51, 5.06, 43.89], [0.28, 5.06, 43.88], [1.55, 5.06, 43.9], [2.07, 2.3, 42.21], [4.94, 5.06, 40.59], [3.51, 2.3, 38.91], [0.28, 2.3, 38.91], [1.55, 2.3, 38.92], [2.07, 5.06, 37.24], [4.94, 2.3, 35.61], [3.51, 5.06, 33.94], [0.28, 5.06, 33.93], [1.55, 5.06, 33.94], [1.9, 2.31, 32.21], [4.7, 5.07, 30.53], [3.27, 2.32, 28.95], [0.05, 2.33, 28.94], [1.32, 2.33, 28.97], [1.7, 5.08, 27.13]], "relaxed_positions_A": [[5.06, 0.73, 7.36], [2.46, 4.78, 7.36], [3.25, 0.93, 7.13], [0.66, 4.57, 7.13], [5.18, 3.65, 8.68], [2.59, 1.86, 8.68], [3.23, 3.68, 8.72], [0.64, 1.84, 8.72], [5.18, 0.91, 10.34], [2.59, 4.6, 10.34], [3.22, 0.93, 10.31], [0.63, 4.58, 10.31], [5.18, 3.67, 11.9], [2.59, 1.84, 11.9], [3.23, 3.67, 11.9], [0.64, 1.84, 11.9], [5.18, 0.92, 13.49], [2.59, 4.59, 13.49], [3.23, 0.92, 13.49], [0.64, 4.59, 13.49], [5.18, 3.67, 15.08], [2.59, 1.84, 15.08], [3.23, 3.67, 15.08], [0.64, 1.84, 15.08], [5.18, 0.92, 16.68], [2.59, 4.59, 16.68], [3.23, 0.92, 16.68], [0.64, 4.59, 16.68], [5.18, 3.67, 18.27], [2.59, 1.84, 18.27], [3.23, 3.67, 18.27], [0.64, 1.84, 18.27], [0.0, 0.92, 19.86], [2.59, 4.6, 19.86], [3.23, 0.92, 19.86], [0.64, 4.59, 19.86], [5.18, 3.67, 21.43], [2.59, 1.85, 21.43], [3.23, 3.69, 21.45], [0.64, 1.83, 21.45], [5.19, 0.9, 23.08], [2.59, 4.62, 23.07], [3.24, 0.93, 23.05], [0.64, 4.59, 23.05], [5.05, 3.47, 24.42], [2.48, 2.03, 24.44], [3.24, 3.71, 24.63], [0.66, 1.81, 24.63], [-0.02, 5.08, 50.36], [3.26, 2.31, 48.74], [0.04, 2.32, 48.7], [1.3, 2.31, 48.73], [2.05, 5.07, 47.02], [4.87, 2.31, 45.45], [3.43, 5.06, 43.78], [0.21, 5.06, 43.77], [1.48, 5.06, 43.78], [2.0, 2.31, 42.1], [4.87, 5.06, 40.48], [3.43, 2.31, 38.8], [0.21, 2.31, 38.79], [1.48, 2.31, 38.81], [2.0, 5.06, 37.13], [4.87, 2.31, 35.5], [3.43, 5.06, 33.82], [0.21, 5.06, 33.82], [1.48, 5.06, 33.83], [1.89, 2.31, 32.16], [4.7, 5.07, 30.54], [3.3, 2.3, 28.84], [0.07, 2.31, 28.84], [1.34, 2.31, 28.87], [1.64, 5.07, 27.23]], "largest_force_eV_per_A": 0.04}, "notes_on_the_results": {"warnings": ["In r²SCAN's narrower gaps the two crystals' bands overlap, so charge that passes between them may make the offsets too small."]}, "run_times": ["structure search with the learned potential PET-MAD and D3 (73 atoms): 105 s on 16 vCPUs (Intel Xeon).", "r²SCAN+rVV10 potentials and edges of a bulk crystal in our DFT code, 2 runs (4 to 5 atoms): 6 s each on 16 vCPUs (AMD EPYC, Intel Xeon).", "HSE06 band edges of a bulk crystal in our DFT code, 2 runs (4 to 5 atoms): 8 to 9 s each on 16 vCPUs (AMD EPYC, Intel Xeon).", "r²SCAN+rVV10 relaxation of a slab in our DFT code, 3 runs (25 to 73 atoms): 38 to 313 s each on 16 vCPUs (AMD EPYC, Intel Xeon).", "r²SCAN+rVV10 single point of a slab in our DFT code, 3 runs (25 to 73 atoms): 18 to 48 s each on 16 vCPUs (AMD EPYC, Intel Xeon)."]}